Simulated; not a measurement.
{"formula": "Hf4MnRu3", "space_group": "P4/mmm", "property": "Bader charges", "method": {"name": "r²SCAN, with Bader's analysis of the density", "program": "our DFT code", "known_error": "In our tests on over 100 crystals, our DFT code's and VASP's mean charges of an element differed by 0.01 e in the median, and by about 0.3 e at most, in perchlorates, where our DFT code's match a calculation with all the electrons."}, "notes": ["Sites are numbered by element in the order of the structure's list, and are given only where an element's atoms differ by 0.05 e or more.", "A Bader charge is not an oxidation state: in a salt it's usually smaller, and in an alloy it also counts how the atoms share the space.", "Our own script averages the atoms' charges, and gives any maximum of the density on a bond between two like atoms of a non-metal or metalloid to those atoms.", "Electrons between the atoms, as in an electride, count as an atom's unless the density has a maximum there.", "The values leave out spin–orbit coupling."], "caution": "The crystal's structure or ground state is in some doubt; see the notes after the results.", "values": {"mean_charges_e": {"Hf": 1.46, "Mn": -1.12, "Ru": -1.58}, "charges_of_unlike_sites_e": {"Hf1": 1.35, "Hf2": 1.57}, "mean_basin_volumes_Å3": {"Hf": 13.2, "Mn": 17.1, "Ru": 20.8}}, "structure": {"cell": {"a": 3.206, "c": 12.873}, "sites": [["Hf", "2g", 0, 0, 0.1198], ["Hf", "2g", 0, 0, 0.3731], ["Mn", "1c", 0.5, 0.5, 0], ["Ru", "1d", 0.5, 0.5, 0.5], ["Ru", "2h", 0.5, 0.5, 0.2498]], "relaxed_in": "r²SCAN", "starting_structure": "a guess, made by putting other elements into a known structure and scaling its cell"}, "ground_state": {"method": "r²SCAN", "program": "our DFT code", "energy_above_hull_meV_per_atom": 37, "magnetic_order": "ferromagnetic", "kind_of_order_is_decided_in_this_method": false}, "notes_on_the_results": {"notes": ["The remaining notes are on the crystal's structure and ground state.", "The magnetic order is undecided, since the lowest states are too close to rank with confidence. DFT often gives a metal weak moments that the real one lacks, so this one's may not be real."]}, "run_times": {"this_property": ["Our DFT code, r²SCAN single point with Bader charges (8 atoms, 676 k-points, spin-polarised): 3.4 min on 4 vCPUs (Intel Xeon)."]}}